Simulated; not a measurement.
{"series": "Wet etching by ClO⁻, as an oxidant, with 3 further water molecules: Si–SiH₃, with OH or SiH₃ on the centre", "what_changes": "the number of SiH₃ groups on the centre", "about": "These values are gathered from the members' own records, and the series may have further members that aren't given here. A pair of members is compared in the methods that have both. The methods disagree on it if two put it in opposite orders, each by more than any stated margin, and it's otherwise too close to tell if one is within that margin. Signs are counted likewise. A percentage is null where the mean size is within the margin. Agreement between methods doesn't show that they're right.", "quantities": [{"quantity": "the free-energy barrier at 25 °C, in kJ/mol, as the largest rise from the separate reactants, their complex or an intermediate", "methods_and_checks": ["Each cluster is a free molecule, whose name gives the bond that breaks after a dash, or as atoms 1 and 2 of its SMILES, and one step's rate isn't a film's etch rate. The functionals' values are def2-TZVPD single points by PySCF 2.15.1, in SMD water unless another continuum is named, on B3LYP-D4's structures, which a learned potential proposed, and with B3LYP-D4's vibrations. Any CCSD(T) is Psi4 1.11's DLPNO, with MP2's correction to the basis limit and ωB97M-V's solvation. The separate reactants are the cluster alone, and the etchant with its waters, each at 1 mol/L but for water, which is pure. Every method's barrier is along the path whose top is the lowest found by ωB97M-V, though it may start from a minimum beside that path, and every method's highest free energy is on that same path, which needn't be the lowest by the other methods. These calculations missed their check against measurements. ωB97M-V's barriers are 13 kJ/mol (17%) off on average for molecules in water, and order 49 of 53 clearly different pairs rightly, but its differences are about as far off as the measured ones are large. Against films' etch rates it's 27 kJ/mol (30%) off for Si, Ge and their compounds, and 44 (54%) too low for metals' oxides. It orders only 24 of 35 clear pairs of films rightly, and wrongly makes nitride faster than silica in dilute HF, and Ge slower than Si in H₂O₂.", "The products' complex is the lowest oxidised form that was found, which may lie further steps beyond the last saddle.", "The search sought only the transfer of the oxidant's O, and not of its Cl, which may be much faster."], "members": [{"member": "Si(OH)₃–SiH₃", "note": "Oxidation in one step.", "ωB97M-V": 34.7, "PBE0-D3(BJ)": 40.5, "r²SCAN-D4": 30.2, "LC-ωPBE-D3(BJ)": 43.5, "CCSD(T)": 40.0, "ωB97M-V in C-PCM": 34.5}, {"member": "Si(SiH₃)(OH)₂–SiH₃", "note": "Oxidation in one step.", "ωB97M-V": 39.6, "LC-ωPBE-D3(BJ)": 48.2, "CCSD(T)": 44.5, "ωB97M-V in C-PCM": 37.3}, {"member": "Si(SiH₃)₂(OH)–SiH₃", "note": "Oxidation in several steps.", "ωB97M-V": 44.6, "PBE0-D3(BJ)": 40.5, "r²SCAN-D4": 35.6, "LC-ωPBE-D3(BJ)": 65.6, "ωB97M-V in C-PCM": 39.4}, {"member": "Si(SiH₃)₃–SiH₃", "note": "Oxidation in several steps.", "ωB97M-V": 53.7, "PBE0-D3(BJ)": 49.7, "r²SCAN-D4": 41.4, "LC-ωPBE-D3(BJ)": 74.1, "ωB97M-V in C-PCM": 52.0}]}, {"quantity": "the path's highest free energy above the separate reactants at 25 °C, in kJ/mol", "methods_and_checks": ["Each cluster is a free molecule, whose name gives the bond that breaks after a dash, or as atoms 1 and 2 of its SMILES, and one step's rate isn't a film's etch rate. The functionals' values are def2-TZVPD single points by PySCF 2.15.1, in SMD water unless another continuum is named, on B3LYP-D4's structures, which a learned potential proposed, and with B3LYP-D4's vibrations. Any CCSD(T) is Psi4 1.11's DLPNO, with MP2's correction to the basis limit and ωB97M-V's solvation. The separate reactants are the cluster alone, and the etchant with its waters, each at 1 mol/L but for water, which is pure. Every method's barrier is along the path whose top is the lowest found by ωB97M-V, though it may start from a minimum beside that path, and every method's highest free energy is on that same path, which needn't be the lowest by the other methods. These calculations missed their check against measurements. ωB97M-V's barriers are 13 kJ/mol (17%) off on average for molecules in water, and order 49 of 53 clearly different pairs rightly, but its differences are about as far off as the measured ones are large. Against films' etch rates it's 27 kJ/mol (30%) off for Si, Ge and their compounds, and 44 (54%) too low for metals' oxides. It orders only 24 of 35 clear pairs of films rightly, and wrongly makes nitride faster than silica in dilute HF, and Ge slower than Si in H₂O₂.", "The products' complex is the lowest oxidised form that was found, which may lie further steps beyond the last saddle.", "The search sought only the transfer of the oxidant's O, and not of its Cl, which may be much faster."], "members": [{"member": "Si(OH)₃–SiH₃", "ωB97M-V": 34.7, "PBE0-D3(BJ)": 40.5, "r²SCAN-D4": 30.2, "LC-ωPBE-D3(BJ)": 43.5, "CCSD(T)": 40.0, "ωB97M-V in C-PCM": 34.5}, {"member": "Si(SiH₃)(OH)₂–SiH₃", "ωB97M-V": 39.6, "LC-ωPBE-D3(BJ)": 48.2, "CCSD(T)": 44.5, "ωB97M-V in C-PCM": 37.3}, {"member": "Si(SiH₃)₂(OH)–SiH₃", "ωB97M-V": 44.6, "PBE0-D3(BJ)": 40.5, "r²SCAN-D4": 35.6, "LC-ωPBE-D3(BJ)": 65.6, "ωB97M-V in C-PCM": 39.4}, {"member": "Si(SiH₃)₃–SiH₃", "ωB97M-V": 53.7, "PBE0-D3(BJ)": 49.7, "r²SCAN-D4": 41.4, "LC-ωPBE-D3(BJ)": 74.1, "ωB97M-V in C-PCM": 52.0}]}]}